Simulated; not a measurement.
{"material": "amorphous Si₃₆Ta₃₅La₂₉ oxynitride with 23% N", "family": "silicate, aluminate and oxynitride glasses", "design": {"Al": 0, "Mg": 0, "Sr": 0, "La": 29, "Y": 0, "Sc": 0, "Ta": 35, "Ti": 0, "nitrogen": 23}, "nominal_atomic_percent": {"Si": 12.76, "Ta": 12.41, "La": 10.28, "O": 49.7, "N": 14.85}, "method": "One small cell of this glass, which a learned potential quenched from the melt. r²SCAN in the DFT code relaxed the atoms without spin, in a cell whose volume the potential had set, and HSE06 was run on the result. A gap lies between a cell's highest filled and lowest empty levels at Γ, so tail and defect states count. The formation energy is from the elements' crystals and O₂ and N₂ molecules, with no correction. The quench is many orders of magnitude faster than any real melt's, and the glass has no hydrogen or pores, so a deposited film may be denser or lighter. This composition may crystallise, unmix or lose nitrogen when it is really melted.", "check_against_measurements": "None of these values has been checked against measurements.", "atoms_in_the_cell": {"La": 8, "N": 12, "O": 39, "Si": 10, "Ta": 10}, "shows_crystalline_order": false, "formation_energy_ev_per_atom": -2.673, "r2scan_gap_ev": 2.843, "hse06_gap_ev": 3.698, "relaxation": {"converged": true, "steps": 15, "energy_change_ev": -0.459, "largest_force_left_ev_per_angstrom": 0.03}, "structure_from_the_learned_potential": {"cubic_cell_side_angstrom": 10.419, "positions_angstrom": {"La": [[7.244, 9.08, 5.324], [9.762, 5.99, 3.58], [2.951, 0.62, 4.748], [2.912, 9.958, 9.748], [4.05, 5.539, 9.838], [8.008, 3.326, 5.922], [2.979, 7.052, 6.149], [7.554, 4.506, 0.492]], "N": [[9.318, 0.605, 2.855], [6.554, 8.862, 7.888], [4.394, 6.938, 2.271], [9.556, 1.105, 7.955], [1.245, 1.379, 10.041], [2.01, 8.054, 0.775], [3.61, 1.276, 1.009], [1.992, 4.983, 6.671], [9.92, 6.267, 1.104], [0.736, 3.304, 8.046], [4.677, 0.611, 8.221], [1.106, 6.104, 9.379]], "O": [[0.609, 3.838, 0.773], [1.236, 1.986, 2.93], [5.53, 3.376, 9.937], [4.491, 2.206, 3.474], [9.648, 9.373, 6.481], [6.382, 7.617, 3.669], [7.655, 0.17, 10.016], [5.512, 4.511, 1.892], [9.327, 8.357, 3.742], [8.804, 7.978, 9.457], [8.076, 0.878, 5.694], [7.612, 5.45, 2.761], [6.782, 1.982, 1.516], [3.896, 9.395, 2.982], [9.09, 2.325, 9.988], [1.714, 6.762, 3.728], [4.359, 5.32, 4.746], [5.125, 8.884, 0.271], [0.582, 7.172, 6.81], [0.166, 1.193, 5.213], [0.787, 8.944, 8.755], [3.45, 3.492, 8.448], [9.334, 4.83, 9.268], [1.314, 9.502, 3.237], [5.504, 3.376, 6.56], [9.361, 5.106, 6.312], [4.891, 9.552, 5.861], [2.736, 2.225, 6.303], [4.774, 5.798, 7.328], [9.414, 3.231, 3.938], [7.117, 2.191, 8.169], [9.982, 9.188, 1.237], [6.361, 6.453, 9.945], [6.683, 5.255, 5.277], [7.34, 8.776, 1.28], [3.843, 8.417, 8.076], [3.256, 3.792, 1.046], [6.497, 10.209, 3.056], [1.861, 9.363, 6.311]], "Si": [[10.147, 9.444, 2.85], [0.112, 2.098, 9.038], [5.27, 4.934, 6.079], [0.116, 5.144, 10.399], [8.201, 1.325, 9.006], [2.261, 3.407, 7.261], [9.532, 0.585, 6.347], [10.194, 1.848, 3.7], [0.618, 8.754, 7.143], [4.992, 9.457, 7.511]], "Ta": [[7.719, 0.301, 1.685], [5.471, 8.63, 2.16], [5.11, 2.428, 8.295], [1.927, 2.377, 1.119], [4.839, 2.571, 1.738], [5.784, 5.775, 3.348], [0.144, 7.796, 10.409], [0.324, 5.292, 7.622], [6.955, 8.256, 9.656], [2.585, 7.934, 2.543]]}}, "structure_relaxed_by_dft": {"cubic_cell_side_angstrom": 10.419, "positions_angstrom": {"La": [[7.194, 9.044, 5.396], [9.802, 5.9, 3.551], [2.97, 0.654, 4.739], [2.906, 10.013, 9.806], [3.713, 5.955, 10.264], [8.058, 3.298, 6.007], [3.055, 7.057, 6.102], [7.523, 4.655, 0.387]], "N": [[9.326, 0.519, 2.87], [6.531, 8.939, 7.908], [4.39, 6.93, 2.181], [9.557, 1.103, 7.947], [1.237, 1.403, 10.046], [2.108, 7.924, 0.761], [3.503, 1.274, 1.135], [2.026, 4.961, 6.634], [9.874, 6.254, 1.036], [0.737, 3.31, 8.028], [4.618, 0.637, 8.261], [1.196, 6.065, 9.401]], "O": [[0.56, 3.841, 0.783], [1.179, 1.991, 2.977], [5.557, 3.135, 10.021], [4.548, 2.33, 3.464], [9.684, 9.329, 6.492], [6.308, 7.583, 3.717], [7.656, 0.168, 10.058], [5.485, 4.549, 1.804], [9.364, 8.264, 3.731], [8.801, 7.967, 9.46], [8.069, 0.797, 5.709], [7.622, 5.518, 2.639], [6.764, 1.942, 1.627], [3.911, 9.383, 3.011], [9.07, 2.342, 9.951], [1.722, 6.722, 3.684], [4.38, 5.261, 4.616], [5.139, 8.982, 0.322], [0.656, 7.176, 6.833], [0.146, 1.187, 5.243], [0.81, 8.926, 8.764], [3.458, 3.506, 8.451], [9.356, 4.87, 9.185], [1.334, 9.453, 3.223], [5.541, 3.408, 6.579], [9.413, 5.125, 6.194], [4.845, 9.526, 5.899], [2.742, 2.228, 6.284], [4.914, 5.967, 7.061], [9.326, 3.162, 3.932], [7.109, 2.122, 8.129], [10.088, 9.093, 1.242], [6.332, 6.583, 9.988], [6.716, 5.088, 5.078], [7.356, 8.826, 1.339], [3.815, 8.44, 8.143], [3.193, 3.832, 1.099], [6.468, 10.198, 3.136], [1.896, 9.397, 6.301]], "Si": [[10.16, 9.368, 2.853], [0.101, 2.106, 9.029], [5.304, 4.906, 5.949], [0.119, 5.13, 10.35], [8.192, 1.302, 9.007], [2.286, 3.403, 7.273], [9.528, 0.528, 6.356], [10.145, 1.8, 3.723], [0.683, 8.761, 7.144], [4.94, 9.49, 7.555]], "Ta": [[7.69, 0.329, 1.767], [5.483, 8.637, 2.178], [5.097, 2.45, 8.323], [1.884, 2.372, 1.145], [4.784, 2.605, 1.694], [5.809, 5.733, 3.273], [0.167, 7.746, 10.377], [0.367, 5.307, 7.547], [6.99, 8.364, 9.673], [2.592, 7.933, 2.567]]}}, "run_times": ["a learned potential's quench at 7 K/ps in LAMMPS, 4 melts to a run, 4 runs (400 to 403 atoms): 2,966 to 3,044 s each on 4 vCPUs (AMD EPYC).", "a learned potential's quench of 6 small cells in LAMMPS (79 atoms): 172 s on 4 vCPUs (AMD EPYC).", "r²SCAN relaxation, 6 runs (76 to 82 atoms): 51 to 113 s each on 16 vCPUs (AMD EPYC, Intel Xeon).", "r²SCAN single point, 6 runs (76 to 82 atoms): 10 to 17 s each on 16 vCPUs (Intel Xeon).", "HSE06 single point, 6 runs (76 to 82 atoms): 22 to 38 s each on 16 vCPUs (Intel Xeon)."]}